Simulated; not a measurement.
{"property": "nucleation of a metal on a surface: a small cluster, flat against heaped", "metal": "Al", "atoms": 6, "substrate": "monolayer WS₂", "series": ["Al clusters on monolayer WS₂, by the number of atoms", "Clusters of 6 atoms on monolayer WS₂, by the metal", "Clusters of 6 Al atoms, by the substrate"], "slab": "It's one free-standing layer. Its cell has 48 atoms.", "method": "Plane-wave PAW DFT in our DFT code, with a dipole correction, a 2×2 k-mesh and 0.03 eV of Gaussian smearing, from which the energies are extrapolated to none. r²SCAN+rVV10 (cutoff 450 eV) chose the structures. PBEsol (420 eV) and rev-vdW-DF2 (420 eV) relaxed those again wherever they give a value, with no wider search. Each of these has its own lattice constant. HSE06+D3(BJ) (420 eV) gives single points on r²SCAN+rVV10's structures. In our DFT code each final energy had a search for lower electronic states with collinear spins, which doesn't try every magnetic order. There is no spin–orbit, zero-point or thermal term, and no vibrations were calculated. The free atom is in each method's lowest state, which needn't be the real atom's.", "search": "The learned potentials PET-MAD-S v1.6.0 and PET-OMat-S v1.0.0 (with D3) and a third one relaxed 530 random, grown and altered starts, and any that split or came within 4.3 Å of its periodic image was dropped. r²SCAN+rVV10 at 450 eV on a 1×1 k-mesh shifted off Γ began to relax 22 of their low structures, and went on with 8, of which 4 had the full settings. A potential also chose some of the relaxations' steps, but every structure here ends on DFT's own forces (at most 0.06 eV/Å, or 0.08 in the other relaxed methods).", "definitions": "A cluster is heaped if an atom sits on top of others, or stands over 1.2 Å above one and clearly further from the slab, so an upright one counts. Any other is called flat, and can be tilted, puckered or even three-dimensional. Either may be a saddle. One under which a bond of the slab has parted counts apart, as reacted. Reactions, alloying and defects weren't searched for. But for their difference, the energies are of the lower of flat and heaped, and a positive binding is a gain.", "known_errors": "This method missed our own marks against measurements. In r²SCAN+rVV10, dimers' binding on metals had a median error of 47% (0.09 eV; always guessing the measured median gives 34%), too strong in 6 of 14, with the right sign in 10 of 11 changes over 0.1 eV. Lone atoms' binding, nearly all on metals, had a median error of 26% (0.53 eV; always guessing the measured median gives 15%), too strong in 21 of 26, with the right sign in 48 of 62 changes over 0.1 eV. Whether the flat cluster of six is the lower gave the observed wetting in 50 of 59 pairs, and wrongly said 'wets' in 9 and 'does not wet' in 0, while guessing that metals alone are wetted gets 50. No nitride, silica or passivated face was among these. A search of twice the effort from another seed, on 25 random pairs of this sort, ended over 0.1 eV lower for 8 of 129 structures and as much higher for 1 (by at most 1.2 eV, or 11% of that one's binding against free atoms). It found 6 forms that the first hadn't, and missed 3. With a denser mesh (and a metal one layer thicker) or a wider sheet, the binding per atom of 12 clusters of four against free atoms moved by at most 0.09 eV (2%). Heaped less flat moved by at most 0.11 eV (10% of its mean size), but for one case whose new search missed the lowest heap, by 2.0 eV.", "doubts": ["Some of these results are doubtful; see the notes after them."], "energies_eV": {"heaped less flat, for the whole cluster (positive if flat is lower)": {"r²SCAN+rVV10": -0.77, "PBEsol": -1.07, "rev-vdW-DF2": -0.63, "HSE06+D3(BJ)": -0.59}, "binding per atom, against lone adatoms": {"r²SCAN+rVV10": 1.22, "PBEsol": 1.15, "rev-vdW-DF2": 0.98, "HSE06+D3(BJ)": 1.15}, "binding of the last atom, against a lone adatom": {"r²SCAN+rVV10": 2.18, "PBEsol": 2.14, "rev-vdW-DF2": 1.75}, "energy per atom over the bulk metal": {"r²SCAN+rVV10": 1.42, "PBEsol": 1.34, "rev-vdW-DF2": 1.19}, "binding per atom, against free atoms": {"r²SCAN+rVV10": 2.32, "PBEsol": 2.47, "rev-vdW-DF2": 2.16, "HSE06+D3(BJ)": 2.34}, "binding against two clusters, of 4 and 2 atoms": {"r²SCAN+rVV10": 2.77, "PBEsol": 2.83, "rev-vdW-DF2": 2.17, "HSE06+D3(BJ)": 2.42}, "binding against two clusters, of 3 and 3 atoms": {"r²SCAN+rVV10": 3.26, "PBEsol": 3.51, "rev-vdW-DF2": 2.82}}, "agreement_on_the_sign": {"heaped less flat, for the whole cluster (positive if flat is lower)": "all 4 methods agree", "binding per atom, against lone adatoms": "all 4 methods agree"}, "structures_in_r²SCAN+rVV10": {"surface_cell_ang": [[12.68, 0.0], [6.34, 10.98]], "flat": {"shape": "planar", "raised_atoms": 0, "distances_between_neighbours_ang": [2.58, 2.59, 2.62, 2.65, 2.7, 2.71, 2.79, 2.87, 3.05], "each_atom's_nearest_in_the_slab_ang": ["S 2.43", "S 2.60", "S 2.65", "S 2.54", "S 2.54", "S 2.51"], "heights_over_the_clean_slab's_highest_atom_but_H_ang": [2.31, 2.46, 2.62, 2.48, 2.55, 2.46], "largest_move_of_a_slab_atom_but_H_ang": 0.09, "atoms'_Hirshfeld_moments_muB": [0.2, 0.1, 0.1, 0.5, 0.1, 0.1], "moment_of_the_cell_muB": 2.0, "highest_filled_and_lowest_empty_level_on_the_mesh_from_the_vacuum_eV": [-4.32, -4.13], "binding_within_the_cluster_lifted_off_and_frozen_eV": 11.15, "binding_of_that_frozen_cluster_to_the_slab_eV": 2.0, "distance_to_its_periodic_image_ang": 6.9, "atoms_from_its_middle_ang": ["Al -0.36 0.62 -0.17", "Al 0.99 -1.73 -0.02", "Al 2.65 0.25 0.14", "Al 1.46 2.54 0.00", "Al -3.12 0.28 0.07", "Al -1.62 -1.95 -0.02"], "nearest_slab_atoms_ang": ["S -0.04 0.39 -2.56", "S -1.57 -2.34 -2.49", "S -3.14 0.36 -2.48", "S 1.56 3.09 -2.48", "S 1.54 -2.34 -2.49", "S 3.13 0.37 -2.47"]}, "heaped": {"shape": "three-dimensional", "raised_atoms": 3, "distances_between_neighbours_ang": [2.55, 2.55, 2.55, 2.56, 2.57, 2.57, 2.78, 2.78, 2.78, 2.91, 2.92, 2.92], "each_atom's_nearest_in_the_slab_ang": ["S 2.72, S 2.73", "S 4.38", "S 2.70, S 2.72", "S 4.38", "S 4.39", "S 2.71, S 2.73"], "heights_over_the_clean_slab's_highest_atom_but_H_ang": [2.26, 4.2, 2.24, 4.2, 4.22, 2.25], "largest_move_of_a_slab_atom_but_H_ang": 0.13, "bader_charge_e": 1.23, "atoms'_Hirshfeld_moments_muB": [0.0, 0.0, 0.0, 0.0, 0.0, 0.0], "moment_of_the_cell_muB": 0.0, "highest_filled_and_lowest_empty_level_on_the_mesh_from_the_vacuum_eV": [-4.96, -4.02], "binding_within_the_cluster_lifted_off_and_frozen_eV": 12.47, "binding_of_that_frozen_cluster_to_the_slab_eV": 1.45, "distance_to_its_periodic_image_ang": 9.7, "atoms_from_its_middle_ang": ["Al -1.65 0.35 -0.97", "Al -1.05 -1.22 0.97", "Al 0.53 -1.60 -0.99", "Al 1.58 -0.31 0.97", "Al -0.52 1.51 0.99", "Al 1.11 1.27 -0.98"], "nearest_slab_atoms_ang": ["S 0.00 0.00 -3.10", "S 1.58 -2.73 -3.23", "S 1.58 2.73 -3.23", "S -3.15 0.00 -3.23", "S -1.59 -2.74 -3.23", "S -1.57 2.75 -3.23", "S 3.17 -0.01 -3.23"]}}, "states_in_HSE06+D3(BJ)": {"flat": {"moment_of_the_cell_muB": 2.0, "highest_filled_and_lowest_empty_level_on_the_mesh_from_the_vacuum_eV": [-4.26, -3.95]}, "heaped": {"moment_of_the_cell_muB": 0.0, "highest_filled_and_lowest_empty_level_on_the_mesh_from_the_vacuum_eV": [-5.04, -3.83]}, "clean slab": {"band_edges_from_the_vacuum_on_a_3x3_mesh_through_Gamma_eV": [-6.12, -3.79]}, "D3's_part_of_heaped_less_flat_which_can_jump_with_coordination_eV": 0.5}, "lone_adatom": {"binding_against_the_free_atom_eV": {"r²SCAN+rVV10": 1.1, "PBEsol": 1.32, "rev-vdW-DF2": 1.18, "HSE06+D3(BJ)": 1.19}, "in_r²SCAN+rVV10": {"each_atom's_nearest_in_the_slab_ang": ["S 2.53, S 2.54, S 2.87"], "heights_over_the_clean_slab's_highest_atom_but_H_ang": [1.9], "largest_move_of_a_slab_atom_but_H_ang": 0.04, "bader_charge_e": 0.85, "atoms'_Hirshfeld_moments_muB": [0.2], "moment_of_the_cell_muB": 1.0, "highest_filled_and_lowest_empty_level_on_the_mesh_from_the_vacuum_eV": [-3.78, -3.61]}}, "free_atom's_unpaired_electrons": {"r²SCAN+rVV10": 1.0, "PBEsol": 1.0, "rev-vdW-DF2": 1.0, "HSE06+D3(BJ)": 1.0, "r²SCAN+rVV10 in VASP": 1.0}, "bulk_metal_cohesive_energy_eV": {"r²SCAN+rVV10": 3.74, "PBEsol": 3.81, "rev-vdW-DF2": 3.35}, "clean_slab_in_r²SCAN+rVV10": {"band_edges_from_the_vacuum_on_a_3x3_mesh_through_Gamma_eV": [-5.95, -3.98]}, "other_runs": "Those of the lone adatom, the clean slab and the other references are in this pair's record of two atoms, and each smaller cluster's in its own.", "notes_on_the_results": {"doubts": ["With 5 and 6 Al a learned potential gave a lower structure that came too near its periodic image, such as an endless chain, so a larger cell may hold a lower and longer shape.", "The program questioned the state or energy of the lone adatom in HSE06+D3(BJ) (dispersion_reference_change, unconfirmed_state)."]}, "run_times": ["relaxations with a learned potential, and not DFT, 5 runs (54 atoms): 1 to 19 s each on one shared H100.", "search for a cluster's structures on the learned potential PET-MAD-S v1.6.0 (54 atoms): 334 s on 8 vCPUs (AMD EPYC).", "search for a cluster's structures on the learned potential PET-OMat-S v1.0.0 (54 atoms): 199 s on 8 vCPUs (Intel Xeon).", "r²SCAN+rVV10 points of a first look at a cluster, in our DFT code, 10 runs (54 atoms): 60 to 465 s each on 8 vCPUs (AMD EPYC, AMD EPYC 9755, Intel Xeon).", "r²SCAN+rVV10 points of a first look at a cluster (first steps chosen on PET-MAD-S v1.6.0, corrected to them), in our DFT code, 6 runs (54 atoms): 84 to 281 s each on 8 vCPUs (AMD EPYC, AMD EPYC 9755, Intel Xeon).", "r²SCAN+rVV10 points of a first look at a cluster (first steps chosen on PET-OMat-S v1.0.0, corrected to them), in our DFT code, 6 runs (54 atoms): 89 to 309 s each on 8 vCPUs (AMD EPYC, Intel Xeon).", "r²SCAN+rVV10 points that relax a cluster (first steps chosen on PET-OMat-S v1.0.0, corrected to them), in our DFT code, 2 runs (54 atoms): 326 to 780 s each on 8 vCPUs (Intel Xeon).", "r²SCAN+rVV10 points that relax a cluster, in our DFT code, 5 runs (54 atoms): 48 to 83 s each on 8 vCPUs (AMD EPYC, Intel Xeon).", "r²SCAN+rVV10 points that relax a cluster (first steps chosen on PET-MAD-S v1.6.0, corrected to them), in our DFT code (54 atoms): 121 s on 8 vCPUs (AMD EPYC).", "r²SCAN+rVV10 points that relax a cluster, with the search for lower states, in our DFT code, 2 runs (54 atoms): 316 to 491 s each on 16 vCPUs (Intel Xeon).", "r²SCAN+rVV10 points that relax a cluster, with the search for lower states (first steps chosen on PET-MAD-S v1.6.0, corrected to them), in our DFT code (54 atoms): 330 s on 16 vCPUs (Intel Xeon).", "r²SCAN+rVV10 points that relax a cluster, with the search for lower states (first steps chosen on PET-OMat-S v1.0.0, corrected to them), in our DFT code (54 atoms): 267 s on 16 vCPUs (Intel Xeon).", "PBEsol points that relax a cluster, with the search for lower states (first steps chosen on PET-MAD-S v1.6.0, corrected to them), in our DFT code (54 atoms): 304 s on 16 vCPUs (Intel Xeon).", "rev-vdW-DF2 points that relax a cluster, with the search for lower states (first steps chosen on PET-MAD-S v1.6.0, corrected to them), in our DFT code (54 atoms): 349 s on 16 vCPUs (AMD EPYC).", "HSE06+D3(BJ) single point of a cluster on its slab, with the search for lower states, in our DFT code, 2 runs (54 atoms): 836 to 895 s each on 32 vCPUs (AMD EPYC 9755, Intel Xeon).", "r²SCAN+rVV10 single points of a cluster lifted off its slab, with the search for lower states, in our DFT code, 2 runs (6 atoms): 195 to 256 s each on 8 vCPUs (AMD EPYC).", "PBEsol points that relax a cluster, with the search for lower states (first steps chosen on PET-OMat-S v1.0.0, corrected to them), in our DFT code (54 atoms): 249 s on 16 vCPUs (Intel Xeon).", "rev-vdW-DF2 points that relax a cluster, with the search for lower states (first steps chosen on PET-OMat-S v1.0.0, corrected to them), in our DFT code (54 atoms): 420 s on 16 vCPUs (Intel Xeon)."]}